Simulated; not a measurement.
{"formula": "Y3SnS2", "space_group": "Immm", "property": "Bader charges", "method": {"name": "r²SCAN, with Bader's analysis of the density", "program": "our DFT code", "known_error": "In our tests on over 100 crystals, our DFT code's and VASP's mean charges of an element differed by 0.01 e in the median, and by about 0.3 e at most, in perchlorates, where our DFT code's match a calculation with all the electrons."}, "notes": ["A Bader charge is not an oxidation state: in a salt it's usually smaller, and in an alloy it also counts how the atoms share the space.", "Our own script averages the atoms' charges, and gives any maximum of the density on a bond between two like atoms of a non-metal or metalloid to those atoms.", "Electrons between the atoms, as in an electride, count as an atom's unless the density has a maximum there.", "The values leave out spin–orbit coupling."], "caution": "The crystal's structure or ground state is in some doubt; see the notes after the results.", "values": {"mean_charges_e": {"Y": 1.74, "Sn": -1.98, "S": -1.62}, "mean_basin_volumes_Å3": {"Y": 16.2, "Sn": 39.0, "S": 29.2}}, "structure": {"cell": {"a": 4.086, "b": 5.825, "c": 12.251}, "sites": [["Y", "2a", 0, 0, 0], ["Y", "4i", 0, 0, 0.3231], ["Sn", "2d", 0.5, 0, 0.5], ["S", "4j", 0.5, 0, 0.1647]], "relaxed_in": "r²SCAN", "starting_structure": "a guess, made by putting other elements into another crystal's structure, and relaxing or resizing it with learned potentials"}, "ground_state": {"method": "r²SCAN", "program": "our DFT code", "energy_above_hull_meV_per_atom": 55, "magnetic_order": "none"}, "notes_on_the_results": {"notes": ["The remaining notes are on the crystal's structure and ground state.", "Learned potentials relaxed some other structures of this formula and put them higher, and DFT didn't calculate them, so one may still be lower."]}, "run_times": {"this_property": ["Our DFT code, r²SCAN single point with Bader charges (6 atoms, 576 k-points): 8 s on 4 vCPUs (AMD EPYC)."]}}